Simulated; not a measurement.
{"material": "P-4m2 AlInAs₂(100) [zincblende (110)] on F-43m CdSe(110)", "family": "junctions of semiconductors and insulators", "design": {"substrate": "CdSe F-43m", "film": "AlInAs2", "fit": 1}, "method": "One abrupt interface between two stoichiometric slabs in vacuum, at 0 K, with the film strained to the substrate. Indices are on the axes of each space group's standard setting. Each crystal was relaxed beforehand in r²SCAN+rVV10 in VASP. The learned potential PET-MAD ranked its faces and endings, and with D3 chose the arrangement, and but for magnetic metals and some other magnets set the film's thinning and inner displacements and each slab's far face, which DFT holds as they are. r²SCAN+rVV10 in our DFT code (PAW, 480 eV, dipole correction) relaxed up to 6 Å on each side of the interface, and the same atoms of each slab alone, for up to three pairs of endings. The values are those of the pair with the highest work of separation less the cost of its two cuts, which is the potential's less what the bare slabs gain in DFT. Band edges are those of the unstrained bulk crystals in HSE06, plus any spin–orbit shift from r²SCAN in VASP, lined up by the atoms' potentials in each slab's middle, and followed to the interface along any field there.", "check_against_measurements": {"summary": "The valence offsets were compared with published measurements on 103 pairs, whatever face was measured, and the conduction offsets on 40, many of them derived from measured gaps. They were 0.91 and 0.93 eV off (root mean square). Half of the valence offsets were within 0.38 eV, but 19 missed by over 1 eV, and the worst by 3.9 eV. Sorted afterwards, those with a face that is said to be made neutral by a partly filled plane, or with a warning of a field, did no better than predicting no change, and those with a gap of over 6 eV were about 1.2 eV off. The work and the dipole are unchecked. About a fifth of the library was added after this comparison: most of its magnets, ordered alloys and semimetals, every crystal of over 24 atoms, and those with Pr, Nd or a noble gas.", "properties": {"valence offset": {"bar": "missed, with a mean error in a change of 0.92 eV, against a bar of 0.35 and 1.76 for predicting no change", "least_change_taken_as_resolved": "0.95 eV"}, "conduction offset": {"bar": "missed, with a mean error in a change of 0.70 eV, against a bar of 0.35 and 1.42 for predicting no change", "least_change_taken_as_resolved": "0.95 eV"}}}, "known_limit": "Our DFT code often warns that a k-mesh, which is shifted off Γ, lacks the crystal's symmetry. For 107 bulk crystals with that warning, the HSE06 gaps were within 0.1 eV of VASP's. Its effect on the slabs is untested.", "warnings": ["Under this face, AlInAs₂'s ordered cell has planes with unlike shares of In and Al, where a random alloy's are alike. So its bare levels and the values belong to this ordering and ending, and needn't be the alloy's.", "AlInAs₂ is a small ordered cell, which stands for a crystal whose mixed atoms are usually disordered. Its gap and band edges may differ from a random one's by a few tenths of an eV.", "Nothing tests how far the two crystals would react in time, or whether this interface could be grown. Other faces, endings or oxygen contents can give very different values."], "substrate": {"formula": "CdSe", "space_group": "F-43m", "lattice_lengths_A": [6.111, 6.111, 6.111], "face": "(110)", "cells_in_the_ending": 1, "outer_planes_before_relaxing": "CdSe, CdSe at 2.2 Å", "on_the_relaxed_bare_face": "each element's outermost atom lies at a depth of 0.0 Å for Se and 0.7 Å for Cd", "hse06_gap_eV": 1.39, "r2scan_rvv10_gap_without_spin_orbit_coupling_eV": 1.01, "spin_orbit_coupling_included": true, "bare_ionisation_energy_eV": 6.18, "bare_electron_affinity_eV": 4.79}, "film": {"formula": "AlInAs2", "space_group": "P-4m2", "lattice_lengths_A": [4.14, 4.14, 5.898], "face": "(100)", "cells_in_the_ending": 1, "outer_planes_before_relaxing": "AlAs, InAs at 2.1 Å", "on_the_relaxed_bare_face": "each element's outermost atom lies at a depth of 0.0 Å for As, 0.7 Å for Al and 2.1 Å for In", "note": "The lattice lengths are the unstrained crystal's, and the bare levels the strained film's.", "hse06_gap_eV": 1.4, "r2scan_rvv10_gap_without_spin_orbit_coupling_eV": 1.22, "spin_orbit_coupling_included": true, "bare_ionisation_energy_eV": 5.57, "bare_electron_affinity_eV": 4.17}, "fit": "1 cell of AlInAs₂(100) on 1 of CdSe(110), with [010] along [1-10], in 26.4 Å² and 46 atoms; the film is strained by +4.4% and +3.6% in the plane and −2.3% along its normal", "values": {"valence_offset_eV": 0.76, "conduction_offset_eV": 0.76, "work_of_separation_J_per_m2": 1.38, "shortest_distance_across_A": 2.45, "interface_dipole_eV": 0.14, "alignment": "staggered (type II), with the lower conduction edge in CdSe and the higher valence edge in AlInAs₂"}, "standard_errors": {}, "definitions": {"valence_offset_eV": "The film's valence edge less the substrate's.", "conduction_offset_eV": "The film's conduction edge less the substrate's.", "work_of_separation_J_per_m2": "The energy to part the interface into two relaxed slabs, with the film still strained.", "shortest_distance_across_A": "The shortest distance between an atom of the substrate and one of the film.", "interface_dipole_eV": "How far joining raises the film's levels against the substrate's, from where a common vacuum level puts them."}, "search": ["the learned potential PET-MAD, with D3's dispersion, relaxed 32 placings of 2 pairs of endings, and has a work of separation of 1.40 J/m² for this one", "CdSe ends, before relaxing and in one cell of its face, in CdSe, CdSe at 2.2 Å", "AlInAs₂ ends, before relaxing and in one cell of its face, in AlAs, InAs at 2.1 Å", "AlInAs₂'s indices are on its ordered cell's axes, and its (100) is the (110) face of its parent zincblende"], "other_endings": ["in the same DFT with AlInAs₂ ending in InAs, AlAs at 2.1 Å, which ranks 0.23 J/m² behind: valence offset +0.56 eV, conduction offset +0.56 eV, dipole −0.18 eV and work of separation 1.15 J/m², with a bare ionisation energy of 5.45 eV for AlInAs₂ and As–Cd nearest across (its joined cell's furthest atom, of Cd, moved 0.16 Å)"], "bonding": "shortest distance across 2.45 Å (Al–Se, the film's atom first); contacts within 1.17 times their covalent radii and 0.7 Å of both atoms' shortest: Al–Se 3.8 per nm² at 2.45 Å, As–Cd 3.8 per nm² at 2.60 Å", "structure": {"cell_A": [[4.321, 0.0, 0.0], [0.0, 6.111, 0.0], [0.0, 0.0, 60.48]], "symbols": "Cd Se Cd Se Cd Se Cd Se Cd Se Cd Se Cd Se Cd Se Cd Se Cd Se Cd Se In As Al As In As Al As In As Al As In As Al As In As Al As In As Al As", "substrate_atoms": 22, "positions_from_the_learned_potential_A": [[0.0, 0.48, 7.9], [2.17, 1.69, 7.17], [2.17, 3.07, 9.39], [0.0, 4.6, 9.56], [0.01, 0.04, 11.72], [2.16, 1.57, 11.63], [2.16, 3.06, 13.83], [0.0, 4.58, 13.83], [0.0, 0.0, 15.99], [2.16, 1.53, 15.99], [2.16, 3.06, 18.15], [0.0, 4.58, 18.15], [0.0, 0.0, 20.31], [2.16, 1.53, 20.31], [2.16, 3.06, 22.47], [0.0, 4.58, 22.47], [4.32, 0.02, 24.59], [2.16, 1.54, 24.65], [2.15, 3.08, 26.8], [4.31, 4.61, 26.75], [4.31, 5.98, 29.03], [2.15, 1.51, 28.99], [4.3, 0.24, 52.67], [2.14, 1.57, 53.31], [2.14, 2.86, 51.21], [4.3, 4.2, 51.18], [4.3, 5.92, 49.1], [2.14, 1.43, 49.13], [2.13, 2.85, 47.1], [4.29, 4.2, 47.1], [4.29, 5.91, 45.08], [2.13, 1.4, 45.08], [2.13, 2.85, 43.06], [4.29, 4.2, 43.06], [4.29, 5.91, 41.03], [2.13, 1.4, 41.04], [2.13, 2.85, 39.01], [4.29, 4.2, 39.01], [4.29, 5.91, 36.99], [2.13, 1.4, 36.99], [2.14, 2.85, 34.97], [4.3, 4.2, 34.97], [4.3, 5.91, 32.95], [2.14, 1.39, 32.96], [2.14, 2.91, 31.0], [4.3, 4.21, 30.92]], "relaxed_positions_A": [[0.0, 0.48, 7.9], [2.17, 1.69, 7.17], [2.17, 3.07, 9.39], [0.0, 4.6, 9.56], [0.01, 0.04, 11.72], [2.16, 1.57, 11.63], [2.16, 3.06, 13.83], [0.0, 4.58, 13.83], [0.0, 0.0, 15.99], [2.16, 1.53, 15.99], [2.16, 3.06, 18.15], [0.0, 4.58, 18.15], [0.0, 0.0, 20.31], [2.16, 1.53, 20.31], [2.16, 3.06, 22.47], [0.0, 4.58, 22.47], [4.32, 0.02, 24.59], [2.16, 1.54, 24.65], [2.15, 3.08, 26.8], [4.31, 4.61, 26.75], [4.31, 5.98, 29.03], [2.15, 1.51, 28.99], [4.3, 0.24, 52.67], [2.14, 1.57, 53.31], [2.14, 2.86, 51.21], [4.3, 4.2, 51.18], [4.3, 5.92, 49.1], [2.14, 1.43, 49.13], [2.13, 2.85, 47.1], [4.29, 4.2, 47.1], [4.29, 5.91, 45.08], [2.13, 1.4, 45.08], [2.13, 2.85, 43.06], [4.29, 4.2, 43.06], [4.29, 5.91, 41.03], [2.13, 1.4, 41.04], [2.13, 2.85, 39.01], [4.29, 4.2, 39.01], [4.29, 5.91, 36.99], [2.13, 1.4, 36.99], [2.14, 2.85, 34.97], [4.3, 4.2, 34.97], [4.3, 5.91, 32.95], [2.14, 1.39, 32.96], [2.14, 2.91, 31.0], [4.3, 4.21, 30.92]], "largest_force_eV_per_A": 0.072}, "run_times": ["structure search with the learned potential PET-MAD and D3 (46 atoms): 177 s on 16 vCPUs (AMD EPYC).", "r²SCAN+rVV10 potentials and edges of a bulk crystal in our DFT code, 2 runs (2 to 4 atoms): 4 to 6 s each on 16 vCPUs (AMD EPYC, Intel Xeon).", "HSE06 band edges of a bulk crystal in our DFT code, 2 runs (2 to 4 atoms): 7 to 11 s each on 16 vCPUs (AMD EPYC, Intel Xeon).", "r²SCAN+rVV10 relaxation of a slab in our DFT code, 5 runs (22 to 46 atoms): 31 to 66 s each on 16 vCPUs (AMD EPYC, Intel Xeon).", "r²SCAN+rVV10 single point of a slab in our DFT code, 5 runs (22 to 46 atoms): 18 to 81 s each on 16 vCPUs (AMD EPYC, Intel Xeon)."]}